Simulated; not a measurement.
{"material": "amorphous Sb₂₄Ge₅Se₅₃.₂Te₁₇.₈", "family": "chalcogenide glasses", "design": {"Ge": 5, "As": 0, "Sb": 24, "Si": 0, "Ga": 0, "chalcogens": {"Se": 75, "Te": 25}}, "nominal_atomic_percent": {"Sb": 24, "Ge": 5, "Se": 53.25, "Te": 17.75}, "method": "One small cell of this glass. Two learned potentials were used, both NEPs fitted to r²SCAN-D3. The second is the first, fitted further with 1,739 structures of Sb with S, Se or Te. The second quenched this cell from the melt, at the density of its own larger glasses. The first's quench, which is also among the runs, only gave the glass's own record its density. r²SCAN-D3 in the DFT code relaxed the atoms without spin, with the volume held, and HSE06 was run on the result. A gap lies between a cell's highest filled and lowest empty levels at Γ. The gap without tail states leaves about four orbitals per hundred atoms out of each band. The formation energy is from the elements' crystals, with no correction. The quench is many orders of magnitude faster than any real melt's, and the glass has no hydrogen or pores, so a deposited film may be denser or lighter. This composition may crystallise or unmix when it is really melted. The potentials' structures are approximate, which can leave the gaps a little too narrow, and the second's haven't been compared with measurements.", "check_against_measurements": "None of these values has been checked against measurements.", "atoms_in_the_cell": {"Ge": 4, "Sb": 18, "Se": 41, "Te": 14}, "shows_crystalline_order": false, "formation_energy_ev_per_atom": -0.103, "r2scan_gap_ev": null, "r2scan_gap_without_tail_states_ev": 1.316, "hse06_gap_ev": null, "hse06_gap_without_tail_states_ev": 1.741, "relaxation": {"converged": true, "largest_force_left_ev_per_angstrom": 0.044}, "structure_from_the_learned_potential": {"cubic_cell_side_angstrom": 13.478, "positions_angstrom": {"Ge": [[0.863, 13.131, 1.311], [7.138, 5.053, 1.825], [4.955, 9.638, 8.55], [7.837, 12.117, 0.212]], "Sb": [[3.534, 13.071, 8.932], [1.915, 7.045, 11.325], [12.4, 10.084, 5.722], [8.563, 4.218, 5.669], [11.553, 0.342, 12.204], [12.58, 3.377, 9.441], [3.354, 3.724, 4.342], [1.335, 2.99, 12.413], [2.559, 9.772, 0.748], [3.274, 5.587, 1.275], [5.689, 7.414, 4.576], [7.826, 13.368, 6.863], [8.99, 8.939, 4.359], [4.743, 0.556, 0.837], [8.53, 1.591, 9.836], [8.698, 0.933, 3.029], [3.576, 3.273, 8.105], [6.074, 6.793, 10.465]], "Se": [[2.475, 0.121, 13.063], [9.842, 1.448, 7.603], [0.952, 1.633, 9.989], [0.081, 5.101, 11.325], [1.432, 3.811, 1.55], [11.031, 2.827, 11.477], [2.684, 6.18, 3.781], [2.946, 9.614, 3.326], [11.049, 4.931, 6.192], [7.064, 8.698, 9.013], [11.307, 8.186, 1.412], [3.58, 4.262, 11.753], [8.514, 9.938, 13.014], [5.075, 4.287, 6.214], [7.646, 12.052, 2.575], [9.097, 4.306, 2.939], [8.265, 12.156, 9.718], [6.626, 7.366, 2.063], [3.723, 9.958, 10.598], [6.887, 1.342, 4.83], [1.497, 11.398, 8.623], [9.973, 9.86, 6.59], [5.058, 11.649, 7.343], [10.521, 0.036, 4.718], [5.653, 12.18, 12.784], [5.242, 3.656, 2.353], [4.901, 8.546, 12.103], [1.378, 4.478, 7.146], [1.265, 7.475, 0.462], [6.312, 1.372, 8.435], [8.017, 6.84, 5.774], [12.462, 1.084, 1.077], [3.847, 6.321, 8.991], [6.481, 9.845, 4.904], [13.439, 8.629, 10.44], [0.199, 10.88, 1.002], [1.731, 13.451, 3.513], [9.614, 7.335, 11.229], [11.408, 7.492, 3.631], [3.107, 1.033, 6.791], [9.078, 0.593, 13.106]], "Te": [[11.486, 11.572, 3.413], [3.852, 12.044, 3.356], [0.497, 2.503, 5.783], [3.427, 8.033, 7.149], [10.561, 11.182, 9.722], [7.977, 4.485, 8.816], [13.206, 12.448, 7.148], [7.59, 4.42, 12.806], [12.146, 3.836, 4.176], [12.918, 7.523, 8.265], [5.54, 2.591, 12.051], [10.234, 6.253, 0.002], [10.362, 6.058, 9.085], [10.91, 10.492, 12.427]]}}, "structure_relaxed_by_dft": {"cubic_cell_side_angstrom": 13.478, "positions_angstrom": {"Ge": [[1.043, 0.029, 1.41], [6.866, 5.056, 1.912], [4.922, 9.54, 8.667], [8.018, 12.199, 13.375]], "Sb": [[3.501, 12.914, 8.892], [1.752, 7.449, 11.389], [12.64, 9.004, 6.124], [8.202, 4.25, 5.881], [11.782, 0.368, 12.268], [12.884, 3.577, 9.465], [2.989, 3.944, 4.352], [1.229, 3.131, 12.595], [2.517, 10.103, 0.798], [3.121, 5.957, 1.376], [5.676, 7.821, 4.512], [8.018, 13.302, 6.601], [9.291, 8.632, 4.62], [4.918, 0.718, 0.526], [8.454, 1.553, 9.647], [8.917, 0.657, 2.999], [3.591, 2.97, 7.945], [6.01, 6.752, 10.632]], "Se": [[2.551, 0.284, 13.007], [9.837, 1.541, 7.444], [1.225, 1.882, 9.862], [0.045, 5.301, 11.545], [1.186, 4.283, 1.519], [11.19, 2.784, 11.306], [2.527, 6.461, 3.897], [3.045, 9.825, 3.354], [10.647, 5.309, 6.143], [7.024, 8.658, 9.217], [10.41, 8.054, 1.357], [3.551, 4.357, 11.986], [8.641, 10.107, 12.431], [4.955, 4.127, 5.984], [7.671, 11.956, 2.201], [8.664, 4.267, 3.144], [8.528, 12.174, 9.561], [6.522, 7.38, 1.947], [3.631, 9.903, 10.722], [6.987, 1.221, 4.626], [1.317, 11.443, 9.037], [10.223, 9.253, 6.981], [4.975, 11.435, 7.322], [10.479, 12.979, 4.762], [5.938, 12.57, 12.269], [4.807, 3.838, 2.131], [4.932, 8.667, 12.288], [1.447, 4.176, 6.755], [1.016, 7.987, 0.456], [6.268, 1.171, 8.26], [7.468, 6.769, 6.096], [12.655, 1.438, 1.248], [3.823, 6.154, 9.167], [7.006, 10.002, 4.965], [13.136, 8.649, 10.445], [0.247, 11.312, 1.13], [2.121, 0.318, 3.519], [9.931, 7.151, 11.444], [11.963, 7.82, 3.08], [2.998, 0.744, 6.722], [9.27, 0.677, 12.889]], "Te": [[11.158, 10.658, 3.577], [4.083, 12.176, 3.254], [13.354, 2.196, 6.105], [3.66, 7.829, 7.244], [11.006, 11.9, 9.704], [7.735, 4.515, 9.051], [0.309, 11.558, 6.702], [7.699, 4.371, 12.976], [11.868, 3.785, 4.489], [13.274, 7.228, 8.333], [5.314, 2.528, 11.799], [10.213, 5.718, 0.138], [10.204, 5.893, 9.273], [11.076, 10.64, 12.32]]}}, "notes_on_the_results": {"why_null": "Values of r2scan_gap_ev and hse06_gap_ev that aren't known to be sound are left out."}, "run_times": ["the first learned potential's quench at 0.5 K/ps in LAMMPS, 4 melts to a run, 4 runs (400 atoms): 4,188 to 5,631 s each on 4 vCPUs (AMD EPYC, Intel Xeon).", "the second learned potential's quench at 0.5 K/ps in LAMMPS, 16 melts to a run: 6,504 s on 16 vCPUs (AMD EPYC).", "the second learned potential's quench of small cells in LAMMPS, 6 cells to a run: 136 s on 8 vCPUs (Intel Xeon).", "r²SCAN-D3 relaxation of the atoms in the DFT code, 6 cells to a run: 602 s on 16 vCPUs (AMD EPYC).", "HSE06 single point, 6 cells to a run: 459 s on 16 vCPUs (Intel Xeon).", "r²SCAN-D3 single point, 6 cells to a run: 66 s on 16 vCPUs (Intel Xeon)."]}